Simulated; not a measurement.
{"formula": "La2Pt4In3Si", "space_group": "P-4m2", "property": "plasma frequency and Fermi velocity", "method": {"name": "r²SCAN", "program": "The DFT code and BoltzTraP2 26.3.1", "known_error": "In our tests on 28 metals, its plasma frequencies missed the measured ones by 13% in the median and were mostly too high, most of all in the magnets Fe and FeSn, at 1.7 and 2.6 times the measured."}, "notes": ["BoltzTraP2 interpolated the bands from 252 irreducible k-points. The sums over the Fermi surface are at 300 K, without spin–orbit coupling. The plasma frequency is Drude's, unscreened. All electrons are taken to have one mean free path λ, which isn't calculated. Correlations that make electrons heavier are left out."], "structure": {"cell": {"a": 4.606, "c": 10.298}, "sites": [["La", "2g", 0, 0.5, 0.2503], ["Pt", "1a", 0, 0, 0], ["Pt", "1b", 0.5, 0.5, 0], ["Pt", "2g", 0, 0.5, 0.6141], ["In", "1c", 0.5, 0.5, 0.5], ["In", "2g", 0, 0.5, 0.8692], ["Si", "1d", 0, 0, 0.5]], "relaxed_in": "r²SCAN", "starting_structure": "a guess, made by putting other elements into a known structure and scaling its cell"}, "values": {"plasma_frequency_eV": 4.11, "rms_fermi_velocity_1e5_m_per_s": 4.97, "resistivity_times_mean_free_path_1e-16_ohm_m2": 15.1, "lowest_plasma_frequency_eV": 2.95, "highest_plasma_frequency_eV": 4.58, "resistivity_times_mean_free_path_along_best_axis_1e-16_ohm_m2": 12.0, "resistivity_times_mean_free_path_along_worst_axis_1e-16_ohm_m2": 31.0}, "ground_state": {"method": "r²SCAN", "program": "dft", "energy_above_hull_meV_per_atom": 141, "magnetic_order": "none"}, "notes_on_the_results": {"notes": ["The plasma frequency is 4.58 eV in the ab plane and 2.95 along c, with a root mean square of 4.11. On their own k-mesh, these sums have 0.57 states per eV and atom at the Fermi level.", "The resistivity times λ is 12.0 × 10⁻¹⁶ Ω m² in the ab plane and 31.0 along c, with a harmonic mean of 15.1."]}, "run_times": {"this_property": ["r²SCAN single point with band energies (10 atoms, 196 k-points, bands at 50 k-points): 26 s on 4 vCPUs (AMD EPYC).", "r²SCAN single point with band energies, 4 runs (10 atoms, 196 k-points): from 15 s (bands at 105 k-points) to 33 s (bands at 320 k-points) on 16 vCPUs (AMD EPYC), summing to 98 s.", "BoltzTraP2, band interpolation and Boltzmann transport, 3 runs (10 atoms, 8 bands): from 4 s (50 irreducible k-points) to 5 s (252 irreducible k-points) on 4 vCPUs (AMD EPYC), summing to 13 s.", "Together these used 29 vCPU-minutes."]}}